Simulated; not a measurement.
{"formula": "AgNb3Se6", "space_group": "P6_3/mcm", "property": "Bader charges", "method": {"name": "r²SCAN, with Bader's analysis of the density", "program": "our DFT code", "known_error": "In our tests on over 100 crystals, our DFT code's and VASP's mean charges of an element differed by 0.01 e in the median, and by about 0.3 e at most, in perchlorates, where our DFT code's match a calculation with all the electrons."}, "notes": ["A Bader charge is not an oxidation state: in a salt it's usually smaller, and in an alloy it also counts how the atoms share the space.", "Our own script averages the atoms' charges, and gives any maximum of the density on a bond between two like atoms of a non-metal or metalloid to those atoms.", "Electrons between the atoms, as in an electride, count as an atom's unless the density has a maximum there."], "caution": "The crystal's structure or ground state is in some doubt; see the notes after the results.", "values": {"mean_charges_e": {"Ag": 0.47, "Nb": 1.49, "Se": -0.82}, "mean_basin_volumes_Å3": {"Ag": 19.3, "Nb": 14.2, "Se": 27.3}}, "structure": {"cell": {"a": 6.09, "c": 14.066}, "sites": [["Ag", "2b", 0, 0, 0], ["Nb", "2a", 0, 0, 0.25], ["Nb", "4c", "1/3", "2/3", 0.25], ["Se", "12k", 0.3394, 0, 0.1328]], "relaxed_in": "r²SCAN", "starting_structure": "a guess, made by putting other elements into another crystal's structure, and relaxing or resizing it with learned potentials"}, "ground_state": {"method": "r²SCAN", "program": "our DFT code", "energy_above_hull_meV_per_atom": 18, "magnetic_order": "antiferromagnetic"}, "notes_on_the_results": {"notes": ["The remaining notes are on the crystal's structure and ground state.", "Only some starts reach its moments, and DFT often gives such a metal moments that the real one lacks, so this one's may not be real.", "In its magnetic order, a distortion shifts atoms by up to 0.02 Å, which is averaged out in the structure that is given."]}, "run_times": {"this_property": ["Our DFT code, r²SCAN single point with Bader charges (40 atoms, 128 k-points, spin-polarised): 9.7 min on 16 vCPUs (AMD EPYC)."]}}